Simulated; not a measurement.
{"series": "Paramagnetic pairs with N on a site of O in Hf₀.₅Zr₀.₅O₂ in hafnia's polar orthorhombic form, with Hf and Zr in alternate (001) planes, at the charge +2", "what_changes": "its partner (a small v is a vacancy)", "about": "These values are gathered from the members' own records, and the series may have further members that aren't given here. A pair of members is compared in the methods that have both. The methods disagree on it if two put it in opposite orders, each by more than any stated margin, and it's otherwise too close to tell if one is within that margin. Signs are counted likewise. A percentage is null where the mean size is within the margin. Agreement between methods doesn't show that they're right.", "quantities": [{"quantity": "the principal hyperfine coupling of ¹⁷⁷Hf, for the shell and along the axis where it's largest in HSE06, in MHz", "methods_and_checks": ["These are calculated by DFT in VASP, in HSE06, a dielectric-dependent PBE0, r²SCAN and PBEsol, all at HSE06's static structure, with no spin–orbit coupling. Even in the hybrids, a small isotropic part can be off by tens of per cent or more for that reason, as each record's tests on radicals show. Each cell has one k-point. For the same spin density a coupling goes as 1/S. Against measured couplings, HSE06's median error in size was 7% for nuclei other than transition-metal guests' own, which passed our check, and 39% for those, which missed it: d³ and d⁵ ions were too small, and the d⁷ and d⁸ ions of Co, Ni and Cu too large."], "members": [{"member": "Mg_Hf, S = 1/2", "note": "on site 2 of O's 4 kinds (2 Hf and 1 Zr at a mean 2.11 Å in the crystal); a small coupling of Zr is rough", "HSE06": -9.88, "DD-PBE0": -9.35, "r²SCAN": -12.3, "PBEsol": -7.51}, {"member": "Si_Hf, S = 1/2", "note": "on site 3 of O's 4 kinds (2 Hf and 2 Zr at a mean 2.19 Å in the crystal); a small coupling of Zr is rough", "HSE06": -5.41, "DD-PBE0": -5.27, "r²SCAN": -5.76, "PBEsol": -5.05}, {"member": "Sr_Hf, S = 1/2", "note": "on site 2 of O's 4 kinds (2 Hf and 1 Zr at a mean 2.11 Å in the crystal); a small coupling of Zr is rough", "HSE06": 4.47, "DD-PBE0": 4.67, "r²SCAN": 3.97, "PBEsol": 4.58}], "agreement": {"margin": 1.0, "all methods": {"on_each_member's_sign": {"agree": 3, "disagree": 0}, "on_each_pair's_order": {"agree": 3, "disagree": 0}}, "DD-PBE0 against HSE06": {"on_each_member's_sign": {"agree": 3, "disagree": 0}, "on_each_pair's_order": {"agree": 3, "disagree": 0}, "mean_difference": 0.29, "mean_absolute_difference_as_percent_of_the_mean_size": 4.4, "mean_absolute_difference_in_changes_between_members_as_percent_of_their_mean_size": 2.7}, "r²SCAN against HSE06": {"on_each_member's_sign": {"agree": 3, "disagree": 0}, "on_each_pair's_order": {"agree": 3, "disagree": 0}, "mean_difference": -1.09, "mean_absolute_difference_as_percent_of_the_mean_size": 16.5, "mean_absolute_difference_in_changes_between_members_as_percent_of_their_mean_size": 14.4}, "PBEsol against HSE06": {"on_each_member's_sign": {"agree": 3, "disagree": 0}, "on_each_pair's_order": {"agree": 3, "disagree": 0}, "mean_difference": 0.947, "mean_absolute_difference_as_percent_of_the_mean_size": 14.4, "mean_absolute_difference_in_changes_between_members_as_percent_of_their_mean_size": 15.7}}}, {"quantity": "the principal hyperfine coupling of ¹⁷O, for the shell and along the axis where it's largest in HSE06, in MHz", "methods_and_checks": ["These are calculated by DFT in VASP, in HSE06, a dielectric-dependent PBE0, r²SCAN and PBEsol, all at HSE06's static structure, with no spin–orbit coupling. Even in the hybrids, a small isotropic part can be off by tens of per cent or more for that reason, as each record's tests on radicals show. Each cell has one k-point. For the same spin density a coupling goes as 1/S. Against measured couplings, HSE06's median error in size was 7% for nuclei other than transition-metal guests' own, which passed our check, and 39% for those, which missed it: d³ and d⁵ ions were too small, and the d⁷ and d⁸ ions of Co, Ni and Cu too large."], "members": [{"member": "Mg_Hf, S = 1/2", "note": "on site 2 of O's 4 kinds (2 Hf and 1 Zr at a mean 2.11 Å in the crystal); a small coupling of Zr is rough", "HSE06": -95.8, "DD-PBE0": -93.2, "r²SCAN": -103.0, "PBEsol": -80.1}, {"member": "Si_Hf, S = 1/2", "note": "on site 3 of O's 4 kinds (2 Hf and 2 Zr at a mean 2.19 Å in the crystal); a small coupling of Zr is rough", "HSE06": -98.1, "DD-PBE0": -96.0, "r²SCAN": -106.0, "PBEsol": -84.5}, {"member": "Sr_Hf, S = 1/2", "note": "on site 2 of O's 4 kinds (2 Hf and 1 Zr at a mean 2.11 Å in the crystal); a small coupling of Zr is rough", "HSE06": -82.6, "DD-PBE0": -80.4, "r²SCAN": -89.3, "PBEsol": -68.6}], "agreement": {"margin": 1.0, "all methods": {"on_each_member's_sign": {"agree": 3, "disagree": 0}, "on_each_pair's_order": {"agree": 3, "disagree": 0}}, "DD-PBE0 against HSE06": {"on_each_member's_sign": {"agree": 3, "disagree": 0}, "on_each_pair's_order": {"agree": 3, "disagree": 0}, "mean_difference": 2.3, "mean_absolute_difference_as_percent_of_the_mean_size": 2.5, "mean_absolute_difference_in_changes_between_members_as_percent_of_their_mean_size": 3.2}, "r²SCAN against HSE06": {"on_each_member's_sign": {"agree": 3, "disagree": 0}, "on_each_pair's_order": {"agree": 3, "disagree": 0}, "mean_difference": -7.27, "mean_absolute_difference_as_percent_of_the_mean_size": 7.9, "mean_absolute_difference_in_changes_between_members_as_percent_of_their_mean_size": 7.7}, "PBEsol against HSE06": {"on_each_member's_sign": {"agree": 3, "disagree": 0}, "on_each_pair's_order": {"agree": 3, "disagree": 0}, "mean_difference": 14.4, "mean_absolute_difference_as_percent_of_the_mean_size": 15.7, "mean_absolute_difference_in_changes_between_members_as_percent_of_their_mean_size": 13.5}}}, {"quantity": "the principal hyperfine coupling of ⁹¹Zr, for the shell and along the axis where it's largest in HSE06, in MHz", "methods_and_checks": ["These are calculated by DFT in VASP, in HSE06, a dielectric-dependent PBE0, r²SCAN and PBEsol, all at HSE06's static structure, with no spin–orbit coupling. Even in the hybrids, a small isotropic part can be off by tens of per cent or more for that reason, as each record's tests on radicals show. Each cell has one k-point. For the same spin density a coupling goes as 1/S. Against measured couplings, HSE06's median error in size was 7% for nuclei other than transition-metal guests' own, which passed our check, and 39% for those, which missed it: d³ and d⁵ ions were too small, and the d⁷ and d⁸ ions of Co, Ni and Cu too large."], "members": [{"member": "Mg_Hf, S = 1/2", "note": "on site 2 of O's 4 kinds (2 Hf and 1 Zr at a mean 2.11 Å in the crystal); a small coupling of Zr is rough", "HSE06": -27.9, "DD-PBE0": -28.4, "r²SCAN": -28.1, "PBEsol": -31.9}, {"member": "Si_Hf, S = 1/2", "note": "on site 3 of O's 4 kinds (2 Hf and 2 Zr at a mean 2.19 Å in the crystal); a small coupling of Zr is rough", "HSE06": 5.41, "DD-PBE0": 5.19, "r²SCAN": 5.94, "PBEsol": 5.56}, {"member": "Sr_Hf, S = 1/2", "note": "on site 2 of O's 4 kinds (2 Hf and 1 Zr at a mean 2.11 Å in the crystal); a small coupling of Zr is rough", "HSE06": -30.4, "DD-PBE0": -30.3, "r²SCAN": -28.6, "PBEsol": -29.9}], "agreement": {"margin": 1.0, "all methods": {"on_each_member's_sign": {"agree": 3, "disagree": 0}, "on_each_pair's_order": {"agree": 2, "disagree": 1}}, "DD-PBE0 against HSE06": {"on_each_member's_sign": {"agree": 3, "disagree": 0}, "on_each_pair's_order": {"agree": 3, "disagree": 0}, "mean_difference": -0.207, "mean_absolute_difference_as_percent_of_the_mean_size": 1.3, "mean_absolute_difference_in_changes_between_members_as_percent_of_their_mean_size": 1.7}, "r²SCAN against HSE06": {"on_each_member's_sign": {"agree": 3, "disagree": 0}, "on_each_pair's_order": {"agree": 2, "disagree": 0, "too_close_to_tell": 1}, "mean_difference": 0.71, "mean_absolute_difference_as_percent_of_the_mean_size": 4.0, "mean_absolute_difference_in_changes_between_members_as_percent_of_their_mean_size": 5.6}, "PBEsol against HSE06": {"on_each_member's_sign": {"agree": 3, "disagree": 0}, "on_each_pair's_order": {"agree": 2, "disagree": 1}, "mean_difference": -1.12, "mean_absolute_difference_as_percent_of_the_mean_size": 7.3, "mean_absolute_difference_in_changes_between_members_as_percent_of_their_mean_size": 12.6}}}]}